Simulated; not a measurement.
{"material": "I4₁md NbP(001) on P2₁ HfZrO₄(001) [ferroelectric hafnia (100)]", "family": "metals on semiconductors and insulators", "design": {"substrate": "HfZrO4 P2_1", "film": "NbP", "fit": 1}, "method": "One abrupt interface between two stoichiometric slabs in vacuum, at 0 K, with the film strained to the substrate. The bulk runs that line the slabs up are on that build too, but HSE06's edges are from an earlier one, and keep the places that they have there against the middle of r²SCAN+rVV10's gap. Indices are on the axes of each space group's standard setting. Each crystal was relaxed beforehand in r²SCAN+rVV10 in VASP. The learned potential PET-MAD ranked its faces and endings, and with D3 chose the arrangement, and but for magnetic metals and some other magnets set the film's thinning and inner displacements and each slab's far face, which DFT holds as they are. On earlier builds of our DFT code (PAW, 480 eV, dipole correction), r²SCAN+rVV10 first relaxed up to 6 Å on each side of the interface, and the same atoms of each slab alone, for up to three pairs of endings. The reported pair is the one that then had the highest work of separation less the cost of its two cuts, which is the potential's less what the bare slabs gain in DFT. The (001) of NbP is cut with its metal outermost. Wherever its bare slab's outer plane isn't yet wholly of P, the method starts that slab again with its outer bilayer slid and turned over, so that each Nb lies over an atom of P in the next bilayer, and each P over one of Nb. The film is then joined to the substrate again. PET-MAD, with D3, tries 48 placings of the two relaxed slabs as rigid bodies, though not with the film mirrored, which would differ here, and r²SCAN+rVV10 relaxes the best. That cell ends 1.19 J/m² above the first, so the first is reported. In the reported joined cell, NbP's outer plane is still wholly of Nb. The other bare slab is the search's own, and may not be its lowest. Band edges are those of the unstrained bulk crystals in HSE06, plus any spin–orbit shift, lined up by the atoms' potentials in each slab's middle, and followed to the interface along any field there. The spin–orbit shifts of HfZrO₄ are from r²SCAN in VASP.", "check_against_measurements": {"summary": "The barriers were compared with published measurements on 249 pairs, whatever face was measured and with a pair's two barriers related by its measured gap, and were 0.45 eV off for electrons and 0.53 for holes (root mean square), with the largest misses on wide gaps. Their differences between two substrates under one metal beat predicting none, though for electrons only narrowly without the gaps of over 5 eV, but those between two metals on one substrate didn't: they were 0.44 eV off against 0.38, though 70% of those measured at 0.2 eV or more had the right sign. The works were compared with those of 62 pairs, mostly from liquid drops on ceramics or glass and then raised by 28% (the median by which the solid metals' calculated surface energies exceed their liquids' measured surface tensions), and were 0.76 J/m² too high on average, most of all on nitrides, SiC and diamond, and their differences were worse than predicting none (1.04 against 0.54 J/m²). The dipole is unchecked. Where two metals' barriers were calculated to differ by 0.65 eV or more, the measured difference was typically a third of that, so a ranking of metals is the calculation's, and may not hold in real contacts. The 25 electron barriers that were calculated at 0.6 eV or less, with 1.5 eV or more for holes, were 0.5 eV too low on average. About a fifth of the library was added after this comparison: most of its magnets, ordered alloys and semimetals, every crystal of over 24 atoms, and those with Pr, Nd or a noble gas. Eleven electron barriers with those metals, seven of them Cr's, were then 0.77 eV off, or 0.43 without Cr on BN, which was 2.2 eV too low. Three more were stopped unfinished.", "properties": {"electron barrier": {"bar": "missed, with an error in a change of substrate of 0.63 eV, against a bar of 0.40 and 1.31 for predicting no change", "least_change_taken_as_resolved": "0.65 eV"}, "hole barrier": {"bar": "missed, with an error in a change of substrate of 0.80 eV, against a bar of 0.40 and 1.71 for predicting no change", "least_change_taken_as_resolved": "0.8 eV"}}, "failed": {"a barrier's change between two metals on one substrate": "an error of 0.44 eV, against a bar of 0.40 and 0.38 for predicting no change", "work of separation": "an error in a change of 1.04 J/m², against a bar of 0.45 and 0.54 for predicting no change"}}, "known_limit": "Against measurements of liquid metals on crystals with a gap, this method's works of separation did worse than predicting no change. They are those of ideal, clean faces, and can be many times the measured ones, above all on diamond, SiC and nitrides.", "warnings": ["Under this face, HfZrO₄'s ordered cell has planes with unlike shares of Hf and Zr, where a random alloy's are alike. So its bare levels and the values belong to this ordering and ending, and needn't be the alloy's.", "HfZrO₄ is a small ordered cell, which stands for a crystal whose mixed atoms are usually disordered. Its gap and band edges may differ from a random one's by a few tenths of an eV.", "Nothing tests how far the two crystals would react in time, or whether this interface could be grown. Other faces, endings or oxygen contents can give very different values."], "caution": "Some of these results are doubtful; see the notes after them.", "substrate": {"formula": "HfZrO4", "space_group": "P2_1", "lattice_lengths_A": [5.039, 5.06, 5.247], "face": "(001)", "cells_in_the_ending": 1, "outer_planes_before_relaxing": "O, O at 0.5 Å, Zr at 1.1 Å, Zr at 1.4 Å (the cut goes through a plane of O₂, and leaves it partly filled, with O)", "on_the_relaxed_bare_face": "each element's outermost atom lies at a depth of 0.0 Å for O, 0.9 Å for Zr and 3.5 Å for Hf", "hse06_gap_eV": 5.7, "r2scan_rvv10_gap_without_spin_orbit_coupling_eV": 4.59, "spin_orbit_coupling_included": true, "bare_ionisation_energy_eV": 8.49, "bare_electron_affinity_eV": 2.79}, "film": {"formula": "NbP", "space_group": "I4_1md", "lattice_lengths_A": [3.334, 3.334, 11.399], "face": "(001)", "cells_in_the_ending": 1, "outer_planes_before_relaxing": "Nb, P at 0.9 Å, Nb at 2.8 Å", "on_the_relaxed_bare_face": "each element's outermost atom lies at a depth of 0.0 Å for P and 0.9 Å for Nb", "note": "The lattice lengths are the unstrained crystal's, and the bare levels the strained film's.", "bare_work_function_eV": 4.62}, "fit": "5 cells of NbP(001) on 2 of HfZrO₄(001), with [2-10] along [110], in 51.0 Å² and 146 atoms; the film is strained by −4.0% and −4.4% in the plane and +3.9% along its normal", "values": {"electron_barrier_eV": 1.81, "hole_barrier_eV": 3.89, "work_of_separation_J_per_m2": 1.62, "shortest_distance_across_A": 2.01, "interface_dipole_eV": 0.02}, "standard_errors": {"electron_barrier_eV": 0.22, "hole_barrier_eV": 0.22, "work_of_separation_J_per_m2": 0.01, "shortest_distance_across_A": 0.05, "interface_dipole_eV": 0.11}, "definitions": {"electron_barrier_eV": "The substrate's conduction edge less the Fermi level.", "hole_barrier_eV": "The Fermi level less the substrate's valence edge.", "work_of_separation_J_per_m2": "The energy to part the interface into two relaxed slabs, with the film still strained.", "shortest_distance_across_A": "The shortest distance between an atom of the substrate and one of the film.", "interface_dipole_eV": "How far joining raises the film's levels against the substrate's, from where a common vacuum level puts them.", "standard_errors": "Rough allowances for tied endings, a field in a slab, charge in r²SCAN's bands or a semimetal's gap on the k-mesh. They aren't statistical, and leave out the method's own error."}, "search": ["the learned potential PET-MAD, with D3's dispersion, relaxed 32 placings of 2 pairs of endings, and has a work of separation of 2.88 J/m² for this one, against its own bare slabs", "HfZrO₄ ends, before relaxing and in one cell of its face, in O, O at 0.5 Å, Zr at 1.1 Å, Zr at 1.4 Å (the cut goes through a plane of O₂, and leaves it partly filled, with O)", "NbP ends, before relaxing and in one cell of its face, in Nb, P at 0.9 Å, Nb at 2.8 Å", "HfZrO₄'s indices are on its ordered cell's axes, and its (001) is the (100) face of its parent ferroelectric hafnia"], "other_endings": ["ranked 0.03 J/m² behind, before the first pair was started again, was the pair with HfZrO₄ ending in O, O at 0.5 Å, Hf at 1.0 Å, Hf at 1.4 Å (the cut goes through a plane of O₂, and leaves it partly filled, with O)", "only the first pair of endings was started again, so the others' values aren't given", "another pair of endings tied with the first, in that ranking or in the potential's alone"], "bonding": "shortest distance across 2.01 Å (Nb–O, the film's atom first); contacts within 1.17 times their covalent radii and 0.7 Å of both atoms' shortest: Nb–O 11.8 per nm² at 2.01–2.31 Å", "structure": {"cell_A": [[5.039, 5.06, 0.0], [-5.039, 5.06, 0.0], [0.0, 0.0, 50.4]], "symbols": "O O Hf Hf O O O O Zr Zr O O O O Hf Hf O O O O Zr Zr O O O O Hf Hf O O O O Zr Zr O O O O Hf Hf O O O O Zr Zr O O O O Hf Hf O O O O Zr Zr O O O O Hf Hf O O O O Zr Zr O O O O Hf Hf O O O O Zr Zr O O O O Hf Hf O O O O Zr Zr O O P Nb P Nb P Nb P Nb P Nb P Nb P Nb P Nb P Nb P Nb P Nb P Nb P Nb P Nb P Nb P Nb P Nb P Nb P Nb P Nb P Nb P Nb P Nb P Nb P Nb", "substrate_atoms": 96, "positions_from_the_learned_potential_A": [[0.01, 6.28, 7.68], [2.49, 3.9, 7.87], [1.21, 2.5, 8.61], [3.81, 5.09, 8.79], [-2.33, 6.63, 9.48], [0.1, 3.77, 9.72], [0.1, 1.25, 10.27], [2.78, 4.21, 10.61], [-1.21, 7.57, 11.22], [1.19, 5.07, 11.51], [-2.87, 6.83, 12.1], [-0.18, 8.85, 12.54], [-0.2, 6.32, 12.84], [2.17, 4.34, 13.32], [1.16, 2.52, 13.84], [3.87, 5.05, 14.18], [-2.18, 6.87, 14.7], [0.2, 3.78, 15.22], [0.19, 1.25, 15.39], [2.89, 4.36, 15.94], [-1.18, 7.57, 16.47], [1.18, 5.04, 16.8], [-2.9, 6.89, 17.33], [-0.2, 8.84, 17.87], [-0.21, 6.31, 18.04], [2.17, 4.34, 18.57], [1.16, 2.52, 19.09], [3.87, 5.05, 19.42], [-2.18, 6.87, 19.95], [0.2, 3.78, 20.47], [0.19, 1.25, 20.64], [2.9, 4.36, 21.18], [-1.18, 7.57, 21.71], [1.18, 5.04, 22.04], [-2.9, 6.89, 22.58], [-0.18, 8.87, 23.04], [-0.24, 6.33, 23.38], [2.19, 4.26, 23.83], [1.16, 2.51, 24.34], [3.85, 5.06, 24.62], [-2.37, 6.74, 25.56], [0.16, 3.73, 25.73], [0.12, 1.24, 26.03], [2.88, 4.32, 26.45], [-0.84, 7.96, 27.08], [1.14, 4.85, 27.31], [-1.7, 6.54, 28.33], [0.66, 9.05, 27.95], [0.01, 1.22, 7.68], [-2.55, 3.9, 7.87], [1.21, 7.56, 8.61], [-1.23, 5.09, 8.79], [2.71, 6.63, 9.48], [0.1, 8.83, 9.72], [0.1, 6.31, 10.27], [-2.26, 4.21, 10.61], [-1.21, 2.51, 11.22], [-3.85, 5.07, 11.51], [2.17, 6.83, 12.1], [-0.18, 3.79, 12.54], [-0.2, 1.26, 12.84], [-2.87, 4.34, 13.32], [1.16, 7.58, 13.84], [-1.17, 5.05, 14.18], [2.86, 6.87, 14.7], [0.2, 8.84, 15.22], [0.19, 6.31, 15.39], [-2.15, 4.36, 15.94], [-1.18, 2.51, 16.47], [-3.86, 5.04, 16.8], [2.14, 6.89, 17.33], [-0.2, 3.78, 17.87], [-0.21, 1.25, 18.04], [-2.87, 4.34, 18.57], [1.16, 7.58, 19.09], [-1.17, 5.05, 19.42], [2.86, 6.87, 19.95], [0.2, 8.84, 20.47], [0.19, 6.31, 20.64], [-2.14, 4.36, 21.18], [-1.18, 2.51, 21.71], [-3.86, 5.04, 22.04], [2.14, 6.89, 22.58], [-0.18, 3.79, 23.15], [-0.2, 1.27, 23.33], [-2.83, 4.34, 23.83], [1.18, 7.59, 24.31], [-1.17, 5.05, 24.75], [2.8, 6.81, 25.23], [0.08, 8.81, 25.48], [0.15, 6.29, 26.08], [-2.2, 4.26, 26.46], [-1.34, 2.45, 27.01], [-3.4, 5.68, 27.28], [2.08, 6.59, 27.91], [-0.43, 3.8, 28.37], [-0.06, 7.2, 42.72], [-1.07, 5.17, 41.71], [-0.57, 8.72, 39.76], [-1.58, 6.7, 38.72], [-4.09, 4.17, 36.81], [-0.06, 7.2, 35.78], [1.45, 7.71, 33.85], [0.44, 5.69, 32.85], [-0.05, 7.18, 30.92], [-1.07, 5.17, 29.9], [-3.09, 6.19, 42.72], [-4.1, 4.16, 41.71], [1.45, 2.65, 39.76], [0.44, 0.62, 38.72], [2.96, 3.16, 36.81], [-3.09, 6.19, 35.78], [-1.58, 6.7, 33.86], [-2.58, 4.67, 32.85], [-3.14, 6.14, 30.93], [0.89, 9.22, 29.93], [0.94, 4.16, 42.72], [-0.07, 2.14, 41.71], [0.44, 5.68, 39.76], [-0.57, 3.66, 38.72], [1.95, 6.19, 36.81], [0.95, 4.17, 35.78], [2.46, 4.68, 33.85], [1.45, 2.65, 32.83], [0.98, 4.21, 30.92], [-0.03, 2.22, 29.9], [-2.08, 3.15, 42.72], [1.95, 6.19, 41.71], [-2.58, 4.67, 39.76], [1.45, 7.71, 38.72], [-1.07, 5.18, 36.81], [-2.08, 3.15, 35.78], [-0.56, 3.65, 33.86], [-1.57, 1.64, 32.82], [-2.1, 3.18, 30.91], [1.98, 6.21, 29.91], [3.97, 5.18, 42.72], [2.96, 3.15, 41.71], [-1.57, 1.64, 39.76], [2.46, 4.67, 38.72], [-0.06, 2.14, 36.81], [3.97, 5.18, 35.78], [0.44, 0.62, 33.85], [-0.57, 8.72, 32.83], [3.95, 5.18, 30.86], [2.91, 3.06, 29.95]], "relaxed_positions_A": [[0.01, 6.28, 7.68], [2.49, 3.9, 7.87], [1.21, 2.5, 8.61], [3.81, 5.09, 8.79], [-2.33, 6.63, 9.48], [0.1, 3.77, 9.72], [0.1, 1.25, 10.27], [2.78, 4.21, 10.61], [-1.21, 7.57, 11.22], [1.19, 5.07, 11.51], [-2.87, 6.83, 12.1], [-0.18, 8.85, 12.54], [-0.2, 6.32, 12.84], [2.17, 4.34, 13.32], [1.16, 2.52, 13.84], [3.87, 5.05, 14.18], [-2.18, 6.87, 14.7], [0.2, 3.78, 15.22], [0.19, 1.25, 15.39], [2.89, 4.36, 15.94], [-1.18, 7.57, 16.47], [1.18, 5.04, 16.8], [-2.9, 6.89, 17.33], [-0.2, 8.84, 17.87], [-0.21, 6.31, 18.04], [2.17, 4.34, 18.57], [1.16, 2.52, 19.09], [3.87, 5.05, 19.42], [-2.18, 6.87, 19.95], [0.2, 3.78, 20.47], [0.19, 1.25, 20.64], [2.9, 4.36, 21.18], [-1.18, 7.57, 21.71], [1.18, 5.04, 22.04], [-2.9, 6.89, 22.58], [-0.19, 8.87, 23.01], [-0.23, 6.33, 23.35], [2.18, 4.27, 23.82], [1.15, 2.51, 24.36], [3.83, 5.08, 24.63], [-2.36, 6.77, 25.53], [0.15, 3.74, 25.71], [0.12, 1.24, 26.03], [2.87, 4.38, 26.44], [-0.9, 7.96, 27.05], [1.11, 4.87, 27.32], [-1.64, 6.53, 28.36], [0.61, 9.04, 27.93], [0.01, 1.22, 7.68], [-2.55, 3.9, 7.87], [1.21, 7.56, 8.61], [-1.23, 5.09, 8.79], [2.71, 6.63, 9.48], [0.1, 8.83, 9.72], [0.1, 6.31, 10.27], [-2.26, 4.21, 10.61], [-1.21, 2.51, 11.22], [-3.85, 5.07, 11.51], [2.17, 6.83, 12.1], [-0.18, 3.79, 12.54], [-0.2, 1.26, 12.84], [-2.87, 4.34, 13.32], [1.16, 7.58, 13.84], [-1.17, 5.05, 14.18], [2.86, 6.87, 14.7], [0.2, 8.84, 15.22], [0.19, 6.31, 15.39], [-2.15, 4.36, 15.94], [-1.18, 2.51, 16.47], [-3.86, 5.04, 16.8], [2.14, 6.89, 17.33], [-0.2, 3.78, 17.87], [-0.21, 1.25, 18.04], [-2.87, 4.34, 18.57], [1.16, 7.58, 19.09], [-1.17, 5.05, 19.42], [2.86, 6.87, 19.95], [0.2, 8.84, 20.47], [0.19, 6.31, 20.64], [-2.14, 4.36, 21.18], [-1.18, 2.51, 21.71], [-3.86, 5.04, 22.04], [2.14, 6.89, 22.58], [-0.19, 3.79, 23.12], [-0.2, 1.27, 23.32], [-2.84, 4.35, 23.81], [1.16, 7.6, 24.33], [-1.18, 5.06, 24.75], [2.8, 6.84, 25.2], [0.07, 8.83, 25.45], [0.16, 6.31, 26.04], [-2.2, 4.27, 26.43], [-1.32, 2.46, 27.0], [-3.38, 5.66, 27.29], [2.11, 6.6, 27.92], [-0.49, 3.77, 28.4], [-0.07, 7.2, 42.8], [-1.08, 5.17, 41.8], [-0.58, 8.72, 39.85], [-1.59, 6.7, 38.81], [-4.1, 4.17, 36.89], [-0.07, 7.2, 35.87], [1.44, 7.71, 33.92], [0.43, 5.69, 32.88], [-0.02, 7.21, 30.93], [-1.08, 5.17, 29.91], [-3.1, 6.19, 42.8], [-4.11, 4.16, 41.8], [1.44, 2.65, 39.85], [0.43, 0.62, 38.81], [2.95, 3.15, 36.89], [-3.1, 6.19, 35.87], [-1.59, 6.7, 33.93], [-2.59, 4.67, 32.89], [-3.14, 6.15, 30.97], [0.86, 9.29, 29.91], [0.93, 4.16, 42.8], [-0.08, 2.14, 41.8], [0.43, 5.68, 39.85], [-0.58, 3.66, 38.81], [1.94, 6.19, 36.89], [0.94, 4.17, 35.87], [2.45, 4.68, 33.92], [1.44, 2.65, 32.88], [0.97, 4.2, 30.98], [-0.03, 2.24, 29.94], [-2.09, 3.15, 42.8], [1.94, 6.19, 41.8], [-2.59, 4.67, 39.85], [1.44, 7.71, 38.81], [-1.08, 5.18, 36.89], [-2.09, 3.15, 35.87], [-0.57, 3.65, 33.93], [-1.59, 1.64, 32.87], [-2.14, 3.16, 30.92], [2.0, 6.14, 29.91], [3.96, 5.18, 42.8], [2.95, 3.15, 41.8], [-1.58, 1.64, 39.85], [2.45, 4.67, 38.81], [-0.07, 2.14, 36.89], [3.96, 5.18, 35.87], [0.43, 0.62, 33.92], [-0.57, 8.72, 32.87], [3.95, 5.18, 30.95], [2.9, 3.06, 29.97]], "largest_force_eV_per_A": 0.04}, "notes_on_the_results": {"warnings": ["HfZrO₄'s bare levels, and so the dipole, are those of its partly filled plane, and may be far from a real surface's. So may the line-up, where the crystals hardly bond.", "The joined cell has rearranged, moving an atom of O in HfZrO₄ by 1.4 Å, and another search could end elsewhere.", "Alone, the slab of NbP has rearranged, moving an atom of Nb by 2.0 Å. Its bare levels are that slab's, and the work is measured against it.", "The new slab is one more start, and not a search of the face's reconstructions, and the second joined cell is one more placing. A lower joined cell would have a higher work, and could have another line-up and dipole. The comparison with measurements had each search's own bare slabs and joined cell, so it doesn't test a work that is found this way.", "The pairs of endings were ranked before this one was started again, and another could come first if it were too. The standard errors don't allow for that."]}, "run_times": ["structure search with the learned potential PET-MAD and D3 (146 atoms): 373 s on 16 vCPUs (AMD EPYC).", "r²SCAN+rVV10 potentials and edges of a bulk crystal in our DFT code (12 atoms): 9 s on 16 vCPUs (AMD EPYC).", "HSE06 band edges of a bulk crystal in our DFT code (12 atoms): 15 s on 16 vCPUs (Intel Xeon).", "r²SCAN+rVV10 relaxation of a slab in our DFT code, 5 runs (50 to 146 atoms): 78 to 536 s each on 16 vCPUs (Intel Xeon).", "r²SCAN+rVV10 single point of a slab in our DFT code, 2 runs (146 atoms): 260 to 332 s each on 60 vCPUs (AMD EPYC, Intel Xeon).", "r²SCAN+rVV10 single point of a slab in our DFT code, 3 runs (50 to 96 atoms): 104 to 493 s each on 16 vCPUs (Intel Xeon).", "r²SCAN+rVV10 single point of a slab in our DFT code, 2 runs (146 atoms): 198 to 437 s each on 32 vCPUs (AMD EPYC, Intel Xeon).", "r²SCAN+rVV10 single point of a slab in our DFT code, 3 runs (50 to 96 atoms): 42 to 327 s each on 16 vCPUs (AMD EPYC, Intel Xeon).", "potentials and band edges of a bulk crystal in our DFT code, in r²SCAN+rVV10 (12 atoms): 9 s on 16 vCPUs (AMD EPYC).", "r²SCAN+rVV10 relaxation of a slab in our DFT code (50 atoms): 56 s on 8 vCPUs (AMD EPYC).", "search of a film's placings with the learned potential PET-MAD and D3 (146 atoms): 65 s on 16 vCPUs (Intel Xeon).", "r²SCAN+rVV10 relaxation of a slab in our DFT code (146 atoms): 301 s on 16 vCPUs (Intel Xeon).", "HSE06 band edges of HfZrO₄, at listed points and over the zone, in our DFT code (12 atoms): 19 s on 16 vCPUs (AMD EPYC)."]}